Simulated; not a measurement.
{"material": "amorphous Ge₁₆Sb₁₄Se₇₀", "family": "chalcogenide glasses", "design": {"Ge": 16, "As": 0, "Sb": 14, "Si": 0, "Ga": 0, "chalcogens": {"Se": 100}}, "nominal_atomic_percent": {"Ge": 16, "Sb": 14, "Se": 70.0}, "method": "One small cell of this glass, which a learned potential quenched from the melt. r²SCAN-D3 in the DFT code relaxed the atoms without spin, in a cell whose volume the potential had set, and HSE06 was run on the result. A gap lies between a cell's highest filled and lowest empty levels at Γ. The gap without tail states leaves about four orbitals per hundred atoms out of each band. The formation energy is from the elements' crystals, with no correction. The quench is many orders of magnitude faster than any real melt's, and the glass has no hydrogen or pores, so a deposited film may be denser or lighter. This composition may crystallise or unmix when it is really melted. In tests r²SCAN-D3 lowered the potential's resting cells by 20 to 75 meV/atom, so the potential's structures are approximate.", "check_against_measurements": "None of these values has been checked against measurements.", "atoms_in_the_cell": {"Ge": 13, "Sb": 10, "Se": 55}, "shows_crystalline_order": false, "formation_energy_ev_per_atom": -0.158, "relaxation": {"converged": true, "steps": 34, "energy_change_ev": -2.835, "largest_force_left_ev_per_angstrom": 0.044}, "structure_from_the_learned_potential": {"cubic_cell_side_angstrom": 13.495, "positions_angstrom": {"Ge": [[7.187, 5.081, 8.209], [0.462, 5.71, 5.792], [12.515, 7.505, 11.41], [7.44, 1.592, 3.916], [10.666, 11.868, 9.082], [8.939, 11.513, 12.259], [2.511, 1.992, 12.477], [4.486, 9.862, 9.235], [12.147, 7.432, 3.238], [3.65, 11.355, 3.295], [4.335, 6.696, 0.167], [11.857, 5.345, 0.162], [5.507, 4.016, 12.571]], "Sb": [[12.419, 4.972, 8.692], [12.913, 1.564, 0.079], [8.664, 4.582, 5.018], [1.522, 0.211, 5.083], [9.386, 12.739, 1.954], [7.773, 0.509, 9.982], [4.979, 9.291, 5.608], [1.841, 0.786, 8.949], [1.199, 10.484, 9.775], [5.742, 2.289, 6.992]], "Se": [[4.903, 4.624, 8.241], [3.351, 0.227, 3.238], [8.64, 10.474, 0.868], [7.762, 6.689, 6.623], [12.622, 8.933, 1.431], [9.341, 11.605, 4.606], [2.646, 10.351, 5.196], [11.764, 0.266, 10.083], [6.039, 5.296, 1.012], [1.404, 13.406, 12.573], [5.536, 11.034, 7.451], [2.154, 2.967, 10.323], [3.344, 6.338, 3.624], [4.8, 1.796, 13.058], [10.688, 3.34, 13.441], [0.139, 5.497, 12.021], [1.357, 5.466, 7.972], [12.55, 5.237, 2.458], [5.359, 0.799, 9.11], [0.093, 7.939, 5.071], [0.469, 9.329, 11.983], [6.623, 0.147, 5.58], [12.846, 1.238, 8.212], [2.498, 10.454, 1.387], [7.063, 0.486, 1.861], [4.916, 8.996, 13.374], [11.818, 7.491, 9.128], [6.263, 3.677, 4.287], [5.88, 10.594, 3.535], [0.033, 2.035, 3.952], [6.86, 8.565, 12.095], [8.273, 3.001, 7.63], [10.041, 0.03, 12.839], [10.639, 7.27, 12.914], [8.004, 5.653, 10.382], [9.698, 2.226, 4.027], [2.016, 4.54, 4.38], [1.403, 3.156, 0.729], [0.358, 10.66, 2.395], [8.815, 6.112, 2.836], [11.824, 4.702, 6.149], [6.17, 8.27, 9.878], [10.217, 10.185, 10.723], [2.568, 8.619, 8.594], [6.805, 12.018, 11.358], [9.906, 7.879, 3.911], [3.92, 5.517, 11.636], [7.568, 3.6, 11.425], [2.381, 6.733, 1.529], [11.906, 10.821, 7.304], [11.41, 12.231, 5.436], [12.579, 0.475, 2.451], [2.686, 1.892, 6.727], [3.476, 11.346, 10.777], [8.71, 12.572, 8.003]]}}, "structure_relaxed_by_dft": {"cubic_cell_side_angstrom": 13.495, "positions_angstrom": {"Ge": [[7.301, 4.879, 8.097], [0.576, 5.645, 5.536], [12.776, 7.732, 11.374], [7.925, 1.445, 3.889], [10.447, 11.458, 9.021], [9.048, 11.393, 12.377], [2.702, 2.268, 12.206], [4.656, 9.921, 9.431], [12.061, 7.279, 2.979], [2.977, 11.309, 3.861], [4.26, 6.802, 0.055], [12.219, 5.21, 13.251], [5.728, 4.27, 12.463]], "Sb": [[12.923, 5.195, 8.706], [13.404, 1.62, 0.447], [8.635, 5.009, 4.606], [1.32, 0.463, 5.164], [9.784, 12.557, 1.862], [7.676, 0.642, 10.154], [3.934, 8.943, 6.054], [1.659, 0.921, 8.957], [1.307, 10.313, 9.625], [5.664, 2.14, 7.091]], "Se": [[5.042, 4.329, 8.405], [3.581, 0.126, 3.932], [8.646, 10.385, 0.971], [7.513, 6.528, 6.423], [12.283, 8.952, 1.303], [8.362, 11.404, 4.622], [1.89, 10.599, 5.852], [12.188, 12.808, 9.974], [5.659, 5.237, 1.161], [1.459, 0.246, 12.276], [5.484, 10.579, 7.297], [2.123, 3.199, 10.101], [3.309, 6.653, 3.447], [5.035, 1.976, 12.57], [11.594, 3.03, 12.601], [0.655, 5.902, 12.045], [1.702, 5.697, 7.608], [12.16, 5.052, 2.152], [5.37, 0.425, 9.018], [0.086, 7.834, 4.727], [0.482, 9.672, 12.009], [6.927, 13.186, 5.225], [12.591, 1.018, 8.367], [1.419, 11.561, 2.037], [7.913, 0.848, 1.639], [5.104, 9.01, 13.305], [12.385, 7.81, 9.046], [6.587, 3.394, 4.034], [4.798, 9.841, 3.68], [0.111, 2.328, 3.78], [7.036, 8.406, 12.183], [8.253, 2.764, 7.563], [10.654, 13.061, 12.942], [10.817, 7.024, 12.595], [8.325, 5.773, 10.059], [10.078, 1.691, 4.978], [2.252, 4.646, 4.084], [1.806, 3.394, 0.59], [12.864, 10.718, 2.763], [8.303, 6.819, 2.77], [12.066, 4.594, 6.298], [6.729, 8.955, 9.86], [10.044, 9.911, 10.79], [2.944, 8.323, 9.073], [6.936, 12.282, 11.84], [10.02, 7.754, 4.13], [4.237, 5.741, 11.384], [7.965, 4.047, 11.575], [2.315, 7.228, 1.404], [10.976, 10.076, 7.129], [10.583, 11.625, 5.429], [11.674, 0.972, 3.342], [2.394, 2.175, 6.783], [3.435, 11.517, 10.669], [8.623, 12.645, 8.215]]}}, "run_times": ["a learned potential's quench at 0.5 K/ps in LAMMPS, 4 melts to a run, 4 runs (400 atoms): 5,818 to 7,084 s each on 4 vCPUs (AMD EPYC).", "a learned potential's quench of 6 small cells in LAMMPS (82 atoms): 278 s on 4 vCPUs (AMD EPYC).", "r²SCAN-D3 relaxation, 6 runs (78 to 83 atoms): 193 to 375 s each on 16 vCPUs (AMD EPYC, Intel Xeon).", "r²SCAN-D3 single point, 6 runs (78 to 83 atoms): 11 to 40 s each on 16 vCPUs (AMD EPYC, Intel Xeon).", "HSE06 single point, 6 runs (78 to 83 atoms): 35 to 69 s each on 16 vCPUs (AMD EPYC, Intel Xeon)."]}